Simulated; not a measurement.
{"formula": "Sc2AgSe", "space_group": "Cmcm", "property": "orbital make-up of the electronic states", "method": {"name": "r²SCAN, with Löwdin's projections of the states", "program": "our DFT code", "known_error": "In our tests on 61 crystals, our DFT code and VASP agreed within 0.05 eV on a centre and 1 point on a share nine times in ten, but another choice of orbitals often changes a share by 10 to 60% of itself, and typically moves a centre by 0.1 eV, or by 0.3 for an early metal's d and 0.7 for a metal's p."}, "notes": ["Our DFT code projects the states on free atoms' orbitals, made orthogonal by Löwdin's method, and our own script averages over energy, so counts and shares are approximate.", "A shell's centre is the mean energy of the middle 80% of its filled states, over all its element's atoms, and its marks are the means around their 10% and 90% points. Its count includes its share of the bonds, so a formally empty shell has one too.", "Energies are from the Fermi level, and states are counted down to −12 eV, or −17 for Sc 3d and Se 4p. A shell may have gaps between its marks, so its centre is a mean and needn't be a level. Weight in a distant band can pull a mark far out, and the centre too.", "Densities of states are of both spins, and are converged to about 5%, except beside narrow peaks and in dips. Those at the Fermi level are averaged over about 0.1 eV, so beside a steep edge they take in its tail.", "The rest of the states lies in shells that aren't named, such as most elements' outer s, or in no orbital, as between the atoms. Most metals' empty p shells aren't projected on, so their neighbours' counts and shares take in part of that weight.", "The d shell of Sc is wide enough to take in part of the neighbours' states, so its weight in the filled states and at the Fermi level can be too high.", "These states are calculated without spin–orbit coupling, which would split Se 4p."], "structure": {"cell": {"a": 3.805, "b": 21.878, "c": 3.97}, "sites": [["Sc", "4c", 0, 0.0701, 0.25], ["Sc", "4c", 0, 0.3182, 0.25], ["Ag", "4c", 0, 0.4553, 0.25], ["Se", "4c", 0, 0.193, 0.25]], "relaxed_in": "r²SCAN", "starting_structure": "a guess, made by putting other elements into a known structure and scaling its cell"}, "values": {"filled_shells": {"Sc 3d": {"electrons_per_atom": 1.9, "centre_eV": -2.3, "lower_mark_eV": -6.5, "upper_mark_eV": -0.2}, "Ag 4d": {"electrons_per_atom": 9.7, "centre_eV": -5.5, "lower_mark_eV": -6.2, "upper_mark_eV": -4.7}, "Se 4p": {"electrons_per_atom": 4.8, "centre_eV": -4.96, "lower_mark_eV": -6.4, "upper_mark_eV": -3.7}}, "states_at_the_fermi_level_per_eV_per_atom": 0.52, "mean_states_per_eV_per_atom_in_ranges_from_the_fermi_level": {"−1.5 to 0 eV": 0.47, "−0.3 to 0 eV": 0.55, "0 to 0.3 eV": 0.57, "0 to 1.5 eV": 1.0}, "shares_at_the_fermi_level_percent": {"Sc 3d": 77, "Se 4p": 2, "Ag 4d": 2, "the rest": 18}, "states_at_the_fermi_level_per_eV_per_atom_of_its_element": {"Sc 3d": 0.81, "Ag 4d": 0.049, "Se 4p": 0.05}}, "ground_state": {"method": "r²SCAN", "program": "our DFT code", "energy_above_hull_meV_per_atom": 37, "magnetic_order": "none"}, "notes_on_the_results": {"notes": ["Within 1.5 eV of the Fermi level the density of states, per eV and atom and averaged over about 0.1 eV, is highest (1.35) at the upper end of that range. Within 1.5 eV of the Fermi level it is lowest (0.12) at −1.35 eV."]}, "run_times": {"this_property": ["Our DFT code, r²SCAN single point with density of states (8 atoms, 900 k-points, 5,508-point k-mesh for the density of states): 58 s on 16 vCPUs (AMD EPYC)."]}}